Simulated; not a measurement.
{"material": "Ibam Ba₂ZnBi₂(110) on P-3m1 La₂O₃(0001)", "family": "junctions of semiconductors and insulators", "design": {"substrate": "La2O3", "film": "Ba2ZnBi2", "fit": 1}, "method": "One abrupt interface between two stoichiometric slabs in vacuum, at 0 K, with the film strained to the substrate. Indices are on the axes of each space group's standard setting. Each crystal was relaxed beforehand in r²SCAN+rVV10 in VASP. The learned potential PET-MAD ranked its faces and endings, and with D3 chose the arrangement, and but for magnetic metals and some other magnets set the film's thinning and inner displacements and each slab's far face, which DFT holds as they are. r²SCAN+rVV10 in our DFT code (PAW, 480 eV, dipole correction) relaxed up to 6 Å on each side of the interface, and the same atoms of each slab alone, for up to three pairs of endings. The values are those of the pair with the highest work of separation less the cost of its two cuts, which is the potential's less what the bare slabs gain in DFT. Band edges are those of the unstrained bulk crystals in HSE06, plus any spin–orbit shift from r²SCAN in VASP, lined up by the atoms' potentials in each slab's middle, and followed to the interface along any field there.", "check_against_measurements": {"summary": "The valence offsets were compared with published measurements on 103 pairs, whatever face was measured, and the conduction offsets on 40, many of them derived from measured gaps. They were 0.91 and 0.93 eV off (root mean square). Half of the valence offsets were within 0.38 eV, but 19 missed by over 1 eV, and the worst by 3.9 eV. Sorted afterwards, those with a face that is said to be made neutral by a partly filled plane, or with a warning of a field, did no better than predicting no change, and those with a gap of over 6 eV were about 1.2 eV off. The work and the dipole are unchecked. About a fifth of the library was added after this comparison: most of its magnets, ordered alloys and semimetals, every crystal of over 24 atoms, and those with Pr, Nd or a noble gas.", "properties": {"valence offset": {"bar": "missed, with a mean error in a change of 0.92 eV, against a bar of 0.35 and 1.76 for predicting no change", "least_change_taken_as_resolved": "0.95 eV"}, "conduction offset": {"bar": "missed, with a mean error in a change of 0.70 eV, against a bar of 0.35 and 1.42 for predicting no change", "least_change_taken_as_resolved": "0.95 eV"}}}, "known_limit": "Our DFT code often warns that a k-mesh, which is shifted off Γ, lacks the crystal's symmetry. For 107 bulk crystals with that warning, the HSE06 gaps were within 0.1 eV of VASP's. Its effect on the slabs is untested.", "warnings": ["Spin–orbit coupling may close or invert Ba₂ZnBi₂'s gap, which these edges don't allow for, so they may be out by a few tenths of an eV.", "Nothing tests how far the two crystals would react in time, or whether this interface could be grown. Other faces, endings or oxygen contents can give very different values."], "substrate": {"formula": "La2O3", "space_group": "P-3m1", "lattice_lengths_A": [3.924, 3.924, 6.077], "face": "(0001)", "cells_in_the_ending": 1, "outer_planes_before_relaxing": "O, La at 0.7 Å, O at 2.1 Å", "on_the_relaxed_bare_face": "each element's outermost atom lies at a depth of 0.0 Å for O and 0.6 Å for La", "hse06_gap_eV": 5.27, "r2scan_rvv10_gap_without_spin_orbit_coupling_eV": 4.18, "spin_orbit_coupling_included": true, "bare_ionisation_energy_eV": 6.37, "bare_electron_affinity_eV": 1.09}, "film": {"formula": "Ba2ZnBi2", "space_group": "Ibam", "lattice_lengths_A": [7.304, 14.387, 7.094], "face": "(110)", "cells_in_the_ending": 1, "outer_planes_before_relaxing": "Ba, Bi at 0.7 Å, Ba at 1.8 Å, Bi at 2.2 Å", "on_the_relaxed_bare_face": "each element's outermost atom lies at a depth of 0.0 Å for Ba, 0.5 Å for Bi and 2.7 Å for Zn", "note": "The lattice lengths are the unstrained crystal's, and the bare levels the strained film's.", "hse06_gap_eV": 0.03, "r2scan_rvv10_gap_without_spin_orbit_coupling_eV": 0.37, "spin_orbit_coupling_included": true, "bare_ionisation_energy_eV": 2.05, "bare_electron_affinity_eV": 2.02}, "fit": "2 cells of Ba₂ZnBi₂(110) on 8 of La₂O₃(0001), with [001] along [1-100], in 106.7 Å² and 200 atoms; the film is strained by −2.7% and −4.2% in the plane and +3.0% along its normal", "values": {"valence_offset_eV": 3.84, "conduction_offset_eV": -1.4, "work_of_separation_J_per_m2": 0.55, "shortest_distance_across_A": 2.53, "interface_dipole_eV": -0.48, "alignment": "straddling (type I), with the lower conduction edge in Ba₂ZnBi₂ and the higher valence edge in Ba₂ZnBi₂"}, "standard_errors": {}, "definitions": {"valence_offset_eV": "The film's valence edge less the substrate's.", "conduction_offset_eV": "The film's conduction edge less the substrate's.", "work_of_separation_J_per_m2": "The energy to part the interface into two relaxed slabs, with the film still strained.", "shortest_distance_across_A": "The shortest distance between an atom of the substrate and one of the film.", "interface_dipole_eV": "How far joining raises the film's levels against the substrate's, from where a common vacuum level puts them."}, "search": ["the learned potential PET-MAD, with D3's dispersion, relaxed 32 placings, and has a work of separation of 0.66 J/m² for this one", "La₂O₃ ends, before relaxing and in one cell of its face, in O, La at 0.7 Å, O at 2.1 Å", "Ba₂ZnBi₂ ends, before relaxing and in one cell of its face, in Ba, Bi at 0.7 Å, Ba at 1.8 Å, Bi at 2.2 Å"], "other_endings": [], "bonding": "shortest distance across 2.53 Å (Ba–O, the film's atom first); contacts within 1.17 times their covalent radii and 0.7 Å of both atoms' shortest: Ba–O 4.7 per nm² at 2.53–3.00 Å, Bi–La 3.7 per nm² at 3.55–3.99 Å", "structure": {"cell_A": [[0.0, 6.797, 0.0], [-15.696, 0.0, 0.0], [0.0, 0.0, 57.6]], "symbols": "O La O La O O La O La O O La O La O O La O La O O La O La O O La O La O O La O La O O La O La O O La O La O O La O La O O La O La O O La O La O O La O La O O La O La O O La O La O O La O La O O La O La O O La O La O O La O La O O La O La O O La O La O O La O La O O La O La O O La O La O Ba Bi Ba Bi Zn Zn Bi Ba Bi Ba Ba Bi Ba Bi Zn Zn Bi Ba Bi Ba Ba Bi Ba Bi Zn Zn Bi Ba Bi Ba Ba Bi Ba Bi Zn Zn Bi Ba Bi Ba Ba Bi Ba Bi Zn Zn Bi Ba Bi Ba Ba Bi Ba Bi Zn Zn Bi Ba Bi Ba Ba Bi Ba Bi Zn Zn Bi Ba Bi Ba Ba Bi Ba Bi Zn Zn Bi Ba Bi Ba", "substrate_atoms": 120, "positions_from_the_learned_potential_A": [[-11.77, 2.26, 6.79], [-9.81, 1.13, 7.42], [-11.77, 0.01, 8.95], [-11.78, 2.26, 10.45], [-9.81, 1.13, 11.12], [-11.77, 2.27, 12.89], [-9.81, 1.13, 13.54], [-11.77, 0.0, 15.04], [-11.77, 2.27, 16.53], [-9.81, 1.13, 17.18], [-11.77, 2.25, 19.05], [-9.81, 1.2, 19.69], [-12.17, 6.64, 21.35], [-12.0, 1.99, 22.73], [-9.77, 1.15, 22.31], [-13.74, 5.66, 6.79], [-11.78, 4.53, 7.42], [-13.73, 3.4, 8.95], [-13.74, 5.66, 10.45], [-11.77, 4.53, 11.12], [-13.73, 5.66, 12.89], [-11.77, 4.53, 13.54], [-13.73, 3.4, 15.04], [-13.73, 5.66, 16.53], [-11.77, 4.53, 17.18], [-13.75, 5.6, 18.98], [-11.76, 4.54, 19.65], [-13.72, 3.1, 21.34], [-13.71, 5.49, 22.88], [-11.71, 4.3, 23.34], [-7.85, 2.26, 6.79], [-5.89, 1.13, 7.42], [-7.85, 0.01, 8.95], [-7.85, 2.26, 10.45], [-5.88, 1.13, 11.12], [-7.85, 2.27, 12.89], [-5.89, 1.13, 13.54], [-7.85, 0.0, 15.04], [-7.85, 2.27, 16.53], [-5.89, 1.13, 17.18], [-7.87, 2.2, 18.98], [-5.88, 1.09, 19.62], [-7.59, 6.35, 21.41], [-7.74, 2.14, 22.96], [-5.66, 0.97, 23.5], [-9.81, 5.66, 6.79], [-7.85, 4.53, 7.42], [-9.81, 3.4, 8.95], [-9.81, 5.66, 10.45], [-7.85, 4.53, 11.12], [-9.81, 5.66, 12.89], [-7.85, 4.53, 13.54], [-9.81, 3.4, 15.04], [-9.81, 5.66, 16.53], [-7.85, 4.53, 17.18], [-9.83, 5.76, 19.03], [-7.86, 4.49, 19.64], [-9.73, 3.79, 21.05], [-9.74, 5.57, 22.52], [-8.02, 4.37, 23.94], [-3.93, 2.26, 6.79], [-1.96, 1.13, 7.42], [-3.92, 0.01, 8.95], [-3.93, 2.26, 10.45], [-1.96, 1.13, 11.12], [-3.92, 2.27, 12.89], [-1.96, 1.13, 13.54], [-3.92, 0.0, 15.04], [-3.92, 2.27, 16.53], [-1.96, 1.13, 17.18], [-4.0, 2.37, 19.0], [-1.97, 1.16, 19.57], [-3.84, 0.35, 20.98], [-3.95, 2.24, 22.36], [-2.07, 1.07, 23.45], [-5.89, 5.66, 6.79], [-3.93, 4.53, 7.42], [-5.88, 3.4, 8.95], [-5.89, 5.66, 10.45], [-3.92, 4.53, 11.12], [-5.89, 5.66, 12.89], [-3.92, 4.53, 13.54], [-5.89, 3.4, 15.04], [-5.89, 5.66, 16.53], [-3.92, 4.53, 17.18], [-5.86, 5.64, 18.99], [-3.89, 4.61, 19.63], [-6.31, 3.06, 21.42], [-5.96, 5.54, 22.85], [-3.99, 4.59, 22.16], [-0.0, 2.26, 6.79], [-13.74, 1.13, 7.42], [-15.69, 0.01, 8.95], [-0.0, 2.26, 10.45], [-13.73, 1.13, 11.12], [-0.0, 2.27, 12.89], [-13.73, 1.13, 13.54], [0.0, 0.0, 15.04], [-0.0, 2.27, 16.53], [-13.73, 1.13, 17.18], [-15.64, 2.26, 18.93], [-13.76, 1.07, 19.63], [-0.15, 0.01, 21.19], [-0.1, 2.2, 22.57], [-14.02, 0.96, 23.68], [-1.96, 5.66, 6.79], [-0.0, 4.53, 7.42], [-1.96, 3.4, 8.95], [-1.96, 5.66, 10.45], [-15.69, 4.53, 11.12], [-1.96, 5.66, 12.89], [-0.0, 4.53, 13.54], [-1.96, 3.4, 15.04], [-1.96, 5.66, 16.53], [-0.0, 4.53, 17.18], [-1.93, 5.63, 18.98], [-0.01, 4.49, 19.61], [-1.78, 3.19, 21.08], [-1.9, 5.65, 22.59], [-0.05, 4.46, 23.21], [-3.15, 4.39, 50.81], [-3.27, 0.99, 50.28], [-15.51, 1.0, 49.24], [-0.36, 4.4, 48.88], [-2.45, 2.65, 48.12], [-2.45, 6.14, 48.12], [-12.41, 1.0, 47.48], [-13.0, 4.4, 47.06], [-1.66, 0.99, 46.02], [-1.69, 4.39, 45.29], [-14.2, 1.01, 44.33], [-14.23, 4.42, 43.59], [-2.94, 0.99, 42.58], [-3.52, 4.38, 42.13], [-13.48, 6.1, 41.45], [-13.47, 2.71, 41.47], [-15.58, 1.03, 40.79], [-0.46, 4.42, 40.34], [-12.72, 4.39, 39.33], [-12.75, 0.99, 38.59], [-1.72, 1.01, 37.63], [-1.75, 4.42, 36.89], [-14.01, 4.39, 35.88], [-14.58, 0.98, 35.42], [-1.0, 6.1, 34.75], [-0.99, 2.71, 34.76], [-3.1, 1.03, 34.09], [-3.68, 4.42, 33.63], [-0.24, 4.39, 32.62], [-0.27, 0.99, 31.88], [-12.78, 4.41, 30.92], [-12.93, 1.0, 30.1], [-1.41, 4.4, 28.9], [-2.08, 1.01, 28.63], [-4.37, 6.01, 28.11], [-4.35, 2.82, 28.1], [-14.0, 4.4, 26.98], [-14.51, 0.98, 26.26], [-3.75, 4.41, 25.72], [-3.63, 0.98, 25.52], [-10.99, 0.99, 50.81], [-11.11, 4.39, 50.28], [-7.66, 4.4, 49.24], [-8.21, 1.0, 48.88], [-10.29, 6.05, 48.12], [-10.3, 2.74, 48.12], [-4.57, 4.4, 47.48], [-5.15, 1.0, 47.06], [-9.51, 4.39, 46.02], [-9.53, 0.99, 45.29], [-6.35, 4.41, 44.33], [-6.38, 1.02, 43.59], [-10.79, 4.39, 42.58], [-11.37, 0.98, 42.13], [-5.63, 2.7, 41.45], [-5.62, 6.11, 41.47], [-7.73, 4.43, 40.79], [-8.31, 1.02, 40.34], [-4.87, 0.99, 39.33], [-4.9, 4.39, 38.59], [-9.57, 4.41, 37.63], [-9.6, 1.02, 36.89], [-6.16, 0.99, 35.88], [-6.74, 4.38, 35.42], [-8.85, 2.7, 34.75], [-8.83, 6.11, 34.76], [-10.95, 4.43, 34.09], [-11.53, 1.02, 33.63], [-8.09, 0.99, 32.62], [-8.12, 4.39, 31.88], [-4.93, 1.01, 30.92], [-4.88, 4.41, 30.27], [-9.41, 0.98, 29.26], [-9.96, 4.38, 28.96], [-12.09, 2.63, 28.04], [-12.07, 6.14, 28.02], [-6.44, 1.05, 27.52], [-7.15, 4.44, 26.6], [-10.81, 0.93, 25.92], [-10.75, 4.31, 25.64]], "relaxed_positions_A": [[-11.77, 2.26, 6.79], [-9.81, 1.13, 7.42], [-11.77, 0.01, 8.95], [-11.78, 2.26, 10.45], [-9.81, 1.13, 11.12], [-11.77, 2.27, 12.89], [-9.81, 1.13, 13.54], [-11.77, 0.0, 15.04], [-11.77, 2.27, 16.53], [-9.81, 1.13, 17.18], [-11.76, 2.25, 19.05], [-9.81, 1.2, 19.71], [-12.16, 6.63, 21.32], [-11.97, 2.01, 22.74], [-9.78, 1.14, 22.33], [-13.74, 5.66, 6.79], [-11.78, 4.53, 7.42], [-13.73, 3.4, 8.95], [-13.74, 5.66, 10.45], [-11.77, 4.53, 11.12], [-13.73, 5.66, 12.89], [-11.77, 4.53, 13.54], [-13.73, 3.4, 15.04], [-13.73, 5.66, 16.53], [-11.77, 4.53, 17.18], [-13.75, 5.6, 18.98], [-11.76, 4.53, 19.66], [-13.72, 3.1, 21.3], [-13.7, 5.52, 22.89], [-11.69, 4.3, 23.32], [-7.85, 2.26, 6.79], [-5.89, 1.13, 7.42], [-7.85, 0.01, 8.95], [-7.85, 2.26, 10.45], [-5.88, 1.13, 11.12], [-7.85, 2.27, 12.89], [-5.89, 1.13, 13.54], [-7.85, 0.0, 15.04], [-7.85, 2.27, 16.53], [-5.89, 1.13, 17.18], [-7.87, 2.2, 18.97], [-5.89, 1.09, 19.63], [-7.6, 6.36, 21.36], [-7.75, 2.18, 22.93], [-5.69, 1.0, 23.43], [-9.81, 5.66, 6.79], [-7.85, 4.53, 7.42], [-9.81, 3.4, 8.95], [-9.81, 5.66, 10.45], [-7.85, 4.53, 11.12], [-9.81, 5.66, 12.89], [-7.85, 4.53, 13.54], [-9.81, 3.4, 15.04], [-9.81, 5.66, 16.53], [-7.85, 4.53, 17.18], [-9.84, 5.76, 19.03], [-7.85, 4.49, 19.65], [-9.73, 3.75, 21.04], [-9.74, 5.57, 22.52], [-8.01, 4.41, 23.89], [-3.93, 2.26, 6.79], [-1.96, 1.13, 7.42], [-3.92, 0.01, 8.95], [-3.93, 2.26, 10.45], [-1.96, 1.13, 11.12], [-3.92, 2.27, 12.89], [-1.96, 1.13, 13.54], [-3.92, 0.0, 15.04], [-3.92, 2.27, 16.53], [-1.96, 1.13, 17.18], [-4.0, 2.36, 19.0], [-1.96, 1.16, 19.59], [-3.83, 0.31, 20.97], [-3.96, 2.24, 22.37], [-2.07, 1.08, 23.41], [-5.89, 5.66, 6.79], [-3.93, 4.53, 7.42], [-5.88, 3.4, 8.95], [-5.89, 5.66, 10.45], [-3.92, 4.53, 11.12], [-5.89, 5.66, 12.89], [-3.92, 4.53, 13.54], [-5.89, 3.4, 15.04], [-5.89, 5.66, 16.53], [-3.92, 4.53, 17.18], [-5.86, 5.64, 18.98], [-3.89, 4.6, 19.65], [-6.31, 3.1, 21.38], [-5.97, 5.56, 22.85], [-3.99, 4.58, 22.18], [-0.0, 2.26, 6.79], [-13.74, 1.13, 7.42], [-15.69, 0.01, 8.95], [-0.0, 2.26, 10.45], [-13.73, 1.13, 11.12], [0.0, 2.27, 12.89], [-13.73, 1.13, 13.54], [0.0, 0.0, 15.04], [0.0, 2.27, 16.53], [-13.73, 1.13, 17.18], [-15.65, 2.28, 18.92], [-13.77, 1.07, 19.65], [-0.13, 0.09, 21.14], [-0.09, 2.2, 22.6], [-14.01, 0.98, 23.67], [-1.96, 5.66, 6.79], [-0.0, 4.53, 7.42], [-1.96, 3.4, 8.95], [-1.96, 5.66, 10.45], [-15.69, 4.53, 11.12], [-1.96, 5.66, 12.89], [0.0, 4.53, 13.54], [-1.96, 3.4, 15.04], [-1.96, 5.66, 16.53], [0.0, 4.53, 17.18], [-1.93, 5.63, 18.98], [-0.0, 4.49, 19.64], [-1.79, 3.2, 21.05], [-1.93, 5.67, 22.58], [-0.04, 4.5, 23.09], [-3.14, 4.39, 50.82], [-3.26, 1.0, 50.29], [-15.5, 1.0, 49.25], [-0.36, 4.4, 48.89], [-2.44, 2.65, 48.13], [-2.44, 6.14, 48.13], [-12.41, 1.0, 47.49], [-12.99, 4.4, 47.07], [-1.65, 1.0, 46.03], [-1.68, 4.39, 45.3], [-14.19, 1.02, 44.34], [-14.22, 4.42, 43.6], [-2.93, 0.99, 42.59], [-3.51, 4.38, 42.14], [-13.47, 6.1, 41.46], [-13.46, 2.71, 41.48], [-15.57, 1.03, 40.8], [-0.46, 4.42, 40.35], [-12.71, 4.39, 39.34], [-12.74, 0.99, 38.6], [-1.71, 1.02, 37.64], [-1.74, 4.42, 36.9], [-14.0, 4.39, 35.89], [-14.58, 0.98, 35.43], [-0.99, 6.1, 34.76], [-0.98, 2.71, 34.77], [-3.09, 1.03, 34.09], [-3.67, 4.42, 33.64], [-0.23, 4.39, 32.63], [-0.26, 0.99, 31.89], [-12.77, 4.41, 30.93], [-12.96, 1.0, 30.07], [-1.41, 4.41, 28.94], [-2.04, 1.02, 28.63], [-4.32, 6.04, 28.11], [-4.32, 2.81, 28.12], [-14.0, 4.4, 26.96], [-14.49, 1.0, 26.3], [-3.68, 4.43, 25.7], [-3.58, 1.02, 25.55], [-10.99, 0.99, 50.82], [-11.11, 4.39, 50.29], [-7.66, 4.4, 49.25], [-8.2, 1.0, 48.89], [-10.29, 6.05, 48.13], [-10.29, 2.74, 48.13], [-4.56, 4.4, 47.49], [-5.15, 1.0, 47.07], [-9.5, 4.39, 46.03], [-9.53, 0.99, 45.3], [-6.34, 4.41, 44.34], [-6.38, 1.02, 43.6], [-10.78, 4.39, 42.59], [-11.36, 0.98, 42.14], [-5.62, 2.71, 41.46], [-5.61, 6.11, 41.48], [-7.72, 4.43, 40.8], [-8.3, 1.02, 40.35], [-4.86, 0.99, 39.34], [-4.89, 4.39, 38.6], [-9.56, 4.41, 37.64], [-9.59, 1.02, 36.9], [-6.15, 0.99, 35.89], [-6.73, 4.38, 35.43], [-8.84, 2.71, 34.76], [-8.83, 6.11, 34.77], [-10.94, 4.43, 34.09], [-11.52, 1.02, 33.64], [-8.08, 0.99, 32.63], [-8.11, 4.39, 31.89], [-4.93, 1.02, 30.93], [-4.9, 4.42, 30.26], [-9.4, 0.99, 29.28], [-9.94, 4.38, 28.96], [-12.08, 2.65, 28.05], [-12.06, 6.13, 28.03], [-6.41, 1.05, 27.52], [-7.05, 4.45, 26.68], [-10.82, 0.94, 25.92], [-10.73, 4.33, 25.66]], "largest_force_eV_per_A": 0.063}, "run_times": ["structure search with the learned potential PET-MAD and D3 (200 atoms): 403 s on 16 vCPUs (AMD EPYC).", "r²SCAN+rVV10 potentials and edges of a bulk crystal in our DFT code, 2 runs (5 to 10 atoms): 6 to 13 s each on 16 vCPUs (AMD EPYC).", "HSE06 band edges of a bulk crystal in our DFT code, 2 runs (5 to 10 atoms): 7 to 21 s each on 16 vCPUs (AMD EPYC).", "r²SCAN+rVV10 relaxation of a slab in our DFT code (200 atoms): 1,122 s on 60 vCPUs (Intel Xeon).", "r²SCAN+rVV10 single point of a slab in our DFT code (200 atoms): 313 s on 60 vCPUs (Intel Xeon).", "r²SCAN+rVV10 relaxation of a slab in our DFT code, 2 runs (80 to 120 atoms): 75 to 148 s each on 16 vCPUs (AMD EPYC).", "r²SCAN+rVV10 single point of a slab in our DFT code, 2 runs (80 to 120 atoms): 30 to 104 s each on 16 vCPUs (AMD EPYC)."]}